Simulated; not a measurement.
{"material": "P4/nmm Bi₂OS₂(001) on R-3m YOF(0001)", "family": "junctions of semiconductors and insulators", "design": {"substrate": "YOF", "film": "Bi2OS2", "fit": 1}, "method": "One abrupt interface between two stoichiometric slabs in vacuum, at 0 K, with the film strained to the substrate. Indices are on the axes of each space group's standard setting. Each crystal was relaxed beforehand in r²SCAN+rVV10 in VASP. The learned potential PET-MAD ranked its faces and endings, and with D3 chose the arrangement, and but for magnetic metals and some other magnets set the film's thinning and inner displacements and each slab's far face, which DFT holds as they are. r²SCAN+rVV10 in our DFT code (PAW, 480 eV, dipole correction) relaxed up to 6 Å on each side of the interface, and the same atoms of each slab alone, for up to three pairs of endings. The values are those of the pair with the highest work of separation less the cost of its two cuts, which is the potential's less what the bare slabs gain in DFT. Band edges are those of the unstrained bulk crystals in HSE06, plus any spin–orbit shift, lined up by the atoms' potentials in each slab's middle, and followed to the interface along any field there. The spin–orbit shifts of Bi₂OS₂ are HSE06's own, on that build. They're how far the whole zone's edges move, against the mean potential, when the coupling is turned on. The spin–orbit shifts of YOF are from r²SCAN in VASP.", "check_against_measurements": {"summary": "The valence offsets were compared with published measurements on 103 pairs, whatever face was measured, and the conduction offsets on 40, many of them derived from measured gaps. They were 0.91 and 0.93 eV off (root mean square). Half of the valence offsets were within 0.38 eV, but 19 missed by over 1 eV, and the worst by 3.9 eV. Sorted afterwards, those with a face that is said to be made neutral by a partly filled plane, or with a warning of a field, did no better than predicting no change, and those with a gap of over 6 eV were about 1.2 eV off. The work and the dipole are unchecked. About a fifth of the library was added after this comparison: most of its magnets, ordered alloys and semimetals, every crystal of over 24 atoms, and those with Pr, Nd or a noble gas.", "properties": {"valence offset": {"bar": "missed, with a mean error in a change of 0.92 eV, against a bar of 0.35 and 1.76 for predicting no change", "least_change_taken_as_resolved": "0.95 eV"}, "conduction offset": {"bar": "missed, with a mean error in a change of 0.70 eV, against a bar of 0.35 and 1.42 for predicting no change", "least_change_taken_as_resolved": "0.95 eV"}}}, "known_limit": "Our DFT code often warns that a k-mesh, which is shifted off Γ, lacks the crystal's symmetry. For 107 bulk crystals with that warning, the HSE06 gaps were within 0.1 eV of VASP's. Its effect on the slabs is untested.", "warnings": ["Nothing tests how far the two crystals would react in time, or whether this interface could be grown. Other faces, endings or oxygen contents can give very different values."], "caution": "Some of these results are doubtful; see the notes after them.", "substrate": {"formula": "YOF", "space_group": "R-3m", "lattice_lengths_A": [3.786, 3.786, 18.832], "face": "(0001)", "cells_in_the_ending": 1, "outer_planes_before_relaxing": "F, Y at 1.0 Å, O at 1.6 Å", "on_the_relaxed_bare_face": "each element's outermost atom lies at a depth of 0.0 Å for F, 1.1 Å for Y and 1.6 Å for O", "hse06_gap_eV": 6.66, "r2scan_rvv10_gap_without_spin_orbit_coupling_eV": 5.47, "spin_orbit_coupling_included": true, "bare_ionisation_energy_eV": 7.53, "bare_electron_affinity_eV": 0.87}, "film": {"formula": "Bi2OS2", "space_group": "P4/nmm", "lattice_lengths_A": [3.951, 3.951, 13.92], "face": "(001)", "cells_in_the_ending": 1, "outer_planes_before_relaxing": "S, Bi at 0.4 Å, S at 2.9 Å", "on_the_relaxed_bare_face": "each element's outermost atom lies at a depth of 0.0 Å for S, 0.5 Å for Bi and 5.6 Å for O", "note": "The lattice lengths are the unstrained crystal's, and the bare levels the strained film's.", "hse06_gap_eV": 0.66, "r2scan_rvv10_gap_without_spin_orbit_coupling_eV": 1.16, "spin_orbit_coupling_included": true, "bare_ionisation_energy_eV": 5.46, "bare_electron_affinity_eV": 4.79}, "fit": "5 cells of Bi₂OS₂(001) on 6 of YOF(0001), with [100] along [1-210], in 74.5 Å² and 208 atoms; the film is strained by −0.4% and −4.2% in the plane and +2.2% along its normal", "values": {"valence_offset_eV": 2.07, "conduction_offset_eV": -3.92, "work_of_separation_J_per_m2": 0.31, "shortest_distance_across_A": 3.03, "interface_dipole_eV": -0.01, "alignment": "straddling (type I), with the lower conduction edge in Bi₂OS₂ and the higher valence edge in Bi₂OS₂"}, "standard_errors": {}, "definitions": {"valence_offset_eV": "The film's valence edge less the substrate's.", "conduction_offset_eV": "The film's conduction edge less the substrate's.", "work_of_separation_J_per_m2": "The energy to part the interface into two relaxed slabs, with the film still strained.", "shortest_distance_across_A": "The shortest distance between an atom of the substrate and one of the film.", "interface_dipole_eV": "How far joining raises the film's levels against the substrate's, from where a common vacuum level puts them."}, "search": ["the learned potential PET-MAD, with D3's dispersion, relaxed 32 placings, and has a work of separation of 0.38 J/m² for this one", "YOF ends, before relaxing and in one cell of its face, in F, Y at 1.0 Å, O at 1.6 Å", "Bi₂OS₂ ends, before relaxing and in one cell of its face, in S, Bi at 0.4 Å, S at 2.9 Å"], "other_endings": [], "bonding": "shortest distance across 3.03 Å (S–F, the film's atom first); contacts within 1.17 times their covalent radii and 0.7 Å of both atoms' shortest: none", "structure": {"cell_A": [[3.786, 0.0, 0.0], [0.0, 19.673, 0.0], [0.0, 0.0, 60.48]], "symbols": "F Y O O Y F F Y O O Y F F Y O O Y F F Y O O Y F F Y O O Y F F Y O O Y F F Y O O Y F F Y O O Y F F Y O O Y F F Y O O Y F F Y O O Y F F Y O O Y F F Y O O Y F F Y O O Y F F Y O O Y F F Y O O Y F F Y O O Y F F Y O O Y F S Bi S Bi O O Bi S Bi S S Bi S Bi O O Bi S Bi S S Bi S Bi O O Bi S Bi S S Bi S Bi O O Bi S Bi S S Bi S Bi O O Bi S Bi S S Bi S Bi O O Bi S Bi S S Bi S Bi O O Bi S Bi S S Bi S Bi O O Bi S Bi S S Bi S Bi O O Bi S Bi S S Bi S Bi O O Bi S Bi S", "substrate_atoms": 108, "positions_from_the_learned_potential_A": [[1.9, 1.1, 7.44], [0.0, 2.19, 8.5], [0.0, 0.0, 9.07], [0.0, 2.19, 10.76], [1.89, 3.28, 11.32], [1.89, 1.09, 12.38], [1.89, 3.28, 13.73], [1.89, 1.09, 14.78], [0.0, 2.19, 15.34], [1.89, 1.09, 17.05], [0.0, 2.19, 17.61], [0.0, 0.0, 18.65], [3.79, 2.2, 20.07], [1.89, 3.29, 21.13], [1.89, 1.11, 21.68], [1.89, 3.29, 23.43], [1.89, 1.06, 23.91], [0.0, 2.09, 24.99], [0.0, 4.38, 7.44], [1.89, 5.46, 8.5], [1.89, 3.28, 9.07], [1.89, 5.47, 10.76], [3.79, 6.56, 11.32], [0.0, 4.37, 12.38], [3.79, 6.56, 13.73], [0.0, 4.37, 14.78], [1.89, 5.46, 15.34], [3.79, 4.37, 17.05], [1.89, 5.46, 17.61], [1.89, 3.28, 18.65], [1.89, 5.46, 20.08], [3.78, 6.55, 21.11], [3.78, 4.37, 21.72], [3.78, 6.56, 23.39], [3.78, 4.37, 23.99], [1.88, 5.54, 25.1], [1.9, 7.65, 7.44], [0.0, 8.74, 8.5], [0.0, 6.56, 9.07], [0.0, 8.74, 10.76], [1.89, 9.84, 11.32], [1.89, 7.65, 12.38], [1.89, 9.84, 13.73], [1.89, 7.65, 14.78], [0.0, 8.74, 15.34], [1.89, 7.65, 17.05], [0.0, 8.74, 17.61], [0.0, 6.56, 18.65], [3.78, 8.72, 20.06], [1.89, 9.84, 21.08], [1.89, 7.65, 21.68], [1.89, 9.86, 23.34], [1.89, 7.68, 23.91], [0.0, 8.82, 24.94], [0.0, 10.93, 7.44], [1.89, 12.02, 8.5], [1.89, 9.84, 9.07], [1.89, 12.02, 10.76], [3.79, 13.12, 11.32], [0.0, 10.93, 12.38], [3.79, 13.12, 13.73], [0.0, 10.93, 14.78], [1.89, 12.02, 15.34], [3.79, 10.93, 17.05], [1.89, 12.02, 17.61], [1.89, 9.84, 18.65], [1.89, 12.02, 20.03], [3.78, 13.11, 21.04], [3.78, 10.92, 21.63], [3.78, 13.12, 23.28], [3.78, 10.96, 23.88], [1.88, 12.09, 24.94], [1.9, 14.21, 7.44], [0.0, 15.3, 8.5], [0.0, 13.12, 9.07], [0.0, 15.3, 10.76], [1.89, 16.39, 11.32], [1.89, 14.21, 12.38], [1.89, 16.39, 13.73], [1.89, 14.21, 14.78], [0.0, 15.3, 15.34], [1.89, 14.21, 17.05], [0.0, 15.3, 17.61], [0.0, 13.12, 18.65], [3.78, 15.31, 20.03], [1.89, 16.4, 21.04], [1.89, 14.21, 21.6], [1.89, 16.39, 23.3], [1.89, 14.21, 23.82], [0.0, 15.27, 24.89], [0.0, 17.49, 7.44], [1.89, 18.58, 8.5], [1.89, 16.39, 9.07], [1.89, 18.58, 10.76], [3.79, 0.0, 11.32], [0.0, 17.49, 12.38], [3.79, 19.67, 13.73], [0.0, 17.49, 14.78], [1.89, 18.58, 15.34], [3.79, 17.49, 17.05], [1.89, 18.58, 17.61], [1.89, 16.39, 18.65], [1.89, 18.61, 20.05], [3.78, 0.01, 21.08], [3.78, 17.49, 21.62], [3.78, 19.64, 23.34], [3.78, 17.46, 23.87], [1.88, 18.5, 25.01], [1.79, 9.81, 53.04], [3.67, 11.78, 52.58], [3.68, 11.78, 50.08], [1.78, 9.81, 48.7], [1.78, 11.77, 47.43], [3.68, 9.81, 47.39], [3.68, 11.78, 46.13], [1.78, 9.81, 44.73], [1.79, 9.81, 42.21], [3.68, 11.77, 41.75], [1.78, 9.81, 38.85], [3.67, 11.78, 38.38], [3.67, 11.78, 35.87], [1.78, 9.81, 34.47], [1.78, 11.77, 33.2], [3.68, 9.81, 33.16], [3.68, 11.78, 31.9], [1.79, 9.83, 30.52], [1.78, 9.8, 28.03], [3.69, 11.76, 27.59], [1.79, 5.87, 53.04], [3.67, 7.84, 52.58], [3.68, 7.84, 50.08], [1.78, 5.87, 48.7], [1.78, 7.84, 47.43], [3.68, 5.87, 47.39], [3.68, 7.84, 46.13], [1.78, 5.87, 44.73], [1.79, 5.87, 42.21], [3.68, 7.84, 41.75], [1.78, 5.87, 38.85], [3.67, 7.84, 38.38], [3.67, 7.84, 35.87], [1.78, 5.87, 34.47], [1.78, 7.84, 33.2], [3.68, 5.87, 33.16], [3.68, 7.84, 31.9], [1.78, 5.84, 30.56], [1.79, 5.86, 28.05], [3.69, 7.81, 27.84], [1.79, 1.94, 53.04], [3.67, 3.91, 52.58], [3.68, 3.91, 50.08], [1.78, 1.94, 48.7], [1.78, 3.9, 47.43], [3.68, 1.94, 47.39], [3.68, 3.91, 46.13], [1.78, 1.94, 44.73], [1.79, 1.94, 42.21], [3.68, 3.9, 41.75], [1.78, 1.94, 38.85], [3.67, 3.91, 38.38], [3.67, 3.91, 35.87], [1.78, 1.94, 34.47], [1.78, 3.9, 33.2], [3.68, 1.94, 33.16], [3.68, 3.91, 31.9], [1.78, 1.96, 30.48], [1.78, 1.95, 27.99], [3.69, 3.93, 27.5], [1.79, 17.68, 53.04], [3.67, 19.65, 52.58], [3.68, 19.64, 50.08], [1.78, 17.68, 48.7], [1.78, 19.64, 47.43], [3.68, 17.68, 47.39], [3.68, 19.64, 46.13], [1.78, 17.68, 44.73], [1.79, 17.67, 42.21], [3.68, 19.64, 41.75], [1.78, 17.68, 38.85], [3.67, 19.65, 38.38], [3.67, 19.64, 35.87], [1.78, 17.68, 34.47], [1.78, 19.64, 33.2], [3.68, 17.68, 33.16], [3.68, 19.64, 31.9], [1.78, 17.72, 30.57], [1.78, 17.71, 28.06], [3.69, 19.66, 27.62], [1.79, 13.74, 53.04], [3.67, 15.71, 52.58], [3.68, 15.71, 50.08], [1.78, 13.74, 48.7], [1.78, 15.71, 47.43], [3.68, 13.74, 47.39], [3.68, 15.71, 46.13], [1.78, 13.74, 44.73], [1.79, 13.74, 42.21], [3.68, 15.71, 41.75], [1.78, 13.74, 38.85], [3.67, 15.71, 38.38], [3.67, 15.71, 35.87], [1.78, 13.74, 34.47], [1.78, 15.71, 33.2], [3.68, 13.74, 33.16], [3.68, 15.71, 31.9], [1.78, 13.71, 30.53], [1.78, 13.74, 28.04], [3.68, 15.73, 27.96]], "relaxed_positions_A": [[1.9, 1.1, 7.44], [0.0, 2.19, 8.5], [0.0, 0.0, 9.07], [0.0, 2.19, 10.76], [1.89, 3.28, 11.32], [1.89, 1.09, 12.38], [1.89, 3.28, 13.73], [1.89, 1.09, 14.78], [0.0, 2.19, 15.34], [1.89, 1.09, 17.05], [0.0, 2.19, 17.61], [0.0, 0.0, 18.65], [3.79, 2.2, 20.04], [1.89, 3.29, 21.12], [1.89, 1.11, 21.66], [1.89, 3.29, 23.4], [1.89, 1.06, 23.9], [0.01, 2.09, 24.94], [0.0, 4.38, 7.44], [1.89, 5.46, 8.5], [1.89, 3.28, 9.07], [1.89, 5.47, 10.76], [3.79, 6.56, 11.32], [0.0, 4.37, 12.38], [3.79, 6.56, 13.73], [0.0, 4.37, 14.78], [1.89, 5.46, 15.34], [3.79, 4.37, 17.05], [1.89, 5.46, 17.61], [1.89, 3.28, 18.65], [1.89, 5.46, 20.05], [3.78, 6.55, 21.1], [3.78, 4.37, 21.69], [3.78, 6.56, 23.36], [3.78, 4.37, 23.98], [1.88, 5.54, 25.04], [1.9, 7.65, 7.44], [0.0, 8.74, 8.5], [0.0, 6.56, 9.07], [0.0, 8.74, 10.76], [1.89, 9.84, 11.32], [1.89, 7.65, 12.38], [1.89, 9.84, 13.73], [1.89, 7.65, 14.78], [0.0, 8.74, 15.34], [1.89, 7.65, 17.05], [0.0, 8.74, 17.61], [0.0, 6.56, 18.65], [3.78, 8.72, 20.02], [1.89, 9.83, 21.07], [1.89, 7.65, 21.66], [1.89, 9.87, 23.31], [1.89, 7.68, 23.9], [0.01, 8.83, 24.89], [0.0, 10.93, 7.44], [1.89, 12.02, 8.5], [1.89, 9.84, 9.07], [1.89, 12.02, 10.76], [3.79, 13.12, 11.32], [0.0, 10.93, 12.38], [3.79, 13.12, 13.73], [0.0, 10.93, 14.78], [1.89, 12.02, 15.34], [3.79, 10.93, 17.05], [1.89, 12.02, 17.61], [1.89, 9.84, 18.65], [1.89, 12.01, 20.0], [3.78, 13.11, 21.03], [3.78, 10.92, 21.6], [3.78, 13.12, 23.25], [3.78, 10.97, 23.87], [1.88, 12.09, 24.89], [1.9, 14.21, 7.44], [0.0, 15.3, 8.5], [0.0, 13.12, 9.07], [0.0, 15.3, 10.76], [1.89, 16.39, 11.32], [1.89, 14.21, 12.38], [1.89, 16.39, 13.73], [1.89, 14.21, 14.78], [0.0, 15.3, 15.34], [1.89, 14.21, 17.05], [0.0, 15.3, 17.61], [0.0, 13.12, 18.65], [3.78, 15.31, 19.99], [1.89, 16.4, 21.03], [1.89, 14.21, 21.57], [1.89, 16.39, 23.27], [1.89, 14.21, 23.8], [0.0, 15.26, 24.83], [0.0, 17.49, 7.44], [1.89, 18.58, 8.5], [1.89, 16.39, 9.07], [1.89, 18.58, 10.76], [3.79, 0.0, 11.32], [0.0, 17.49, 12.38], [3.79, 19.67, 13.73], [0.0, 17.49, 14.78], [1.89, 18.58, 15.34], [3.79, 17.49, 17.05], [1.89, 18.58, 17.61], [1.89, 16.39, 18.65], [1.89, 18.6, 20.02], [3.78, 0.01, 21.07], [3.78, 17.49, 21.6], [3.78, 19.64, 23.31], [3.78, 17.46, 23.85], [1.88, 18.5, 24.96], [1.8, 9.81, 53.07], [3.68, 11.77, 52.6], [3.69, 11.77, 50.1], [1.79, 9.8, 48.72], [1.79, 11.77, 47.46], [3.69, 9.81, 47.41], [3.69, 11.77, 46.15], [1.79, 9.8, 44.75], [1.8, 9.8, 42.23], [3.69, 11.77, 41.77], [1.79, 9.81, 38.87], [3.69, 11.77, 38.41], [3.69, 11.77, 35.89], [1.79, 9.8, 34.49], [1.79, 11.77, 33.23], [3.69, 9.81, 33.18], [3.69, 11.77, 31.92], [1.79, 9.82, 30.52], [1.79, 9.79, 28.04], [3.7, 11.75, 27.54], [1.8, 5.87, 53.07], [3.68, 7.84, 52.6], [3.69, 7.84, 50.1], [1.79, 5.87, 48.72], [1.79, 7.84, 47.46], [3.69, 5.87, 47.41], [3.69, 7.84, 46.15], [1.79, 5.87, 44.75], [1.8, 5.87, 42.23], [3.69, 7.83, 41.77], [1.79, 5.87, 38.87], [3.69, 7.84, 38.41], [3.69, 7.84, 35.89], [1.79, 5.87, 34.49], [1.79, 7.84, 33.23], [3.69, 5.87, 33.18], [3.69, 7.84, 31.92], [1.79, 5.84, 30.56], [1.8, 5.85, 28.06], [3.69, 7.8, 27.74], [1.8, 1.94, 53.07], [3.68, 3.91, 52.6], [3.69, 3.9, 50.1], [1.79, 1.94, 48.72], [1.79, 3.9, 47.46], [3.69, 1.94, 47.41], [3.69, 3.9, 46.15], [1.79, 1.94, 44.75], [1.8, 1.93, 42.23], [3.69, 3.9, 41.77], [1.79, 1.94, 38.87], [3.69, 3.91, 38.41], [3.69, 3.9, 35.89], [1.79, 1.94, 34.49], [1.79, 3.9, 33.23], [3.69, 1.94, 33.18], [3.69, 3.9, 31.92], [1.79, 1.95, 30.47], [1.79, 1.95, 27.98], [3.69, 3.93, 27.46], [1.8, 17.68, 53.07], [3.68, 19.64, 52.6], [3.69, 19.64, 50.1], [1.79, 17.67, 48.72], [1.79, 19.64, 47.46], [3.69, 17.67, 47.41], [3.69, 19.64, 46.15], [1.79, 17.67, 44.75], [1.8, 17.67, 42.23], [3.69, 19.64, 41.77], [1.79, 17.67, 38.87], [3.69, 19.64, 38.41], [3.69, 19.64, 35.89], [1.79, 17.67, 34.49], [1.79, 19.64, 33.23], [3.69, 17.67, 33.18], [3.69, 19.64, 31.92], [1.79, 17.71, 30.57], [1.8, 17.7, 28.07], [3.69, 19.65, 27.56], [1.8, 13.74, 53.07], [3.68, 15.71, 52.6], [3.69, 15.71, 50.1], [1.79, 13.74, 48.72], [1.79, 15.71, 47.46], [3.69, 13.74, 47.41], [3.69, 15.71, 46.15], [1.79, 13.74, 44.75], [1.8, 13.74, 42.23], [3.69, 15.7, 41.77], [1.79, 13.74, 38.87], [3.69, 15.71, 38.41], [3.69, 15.71, 35.89], [1.79, 13.74, 34.49], [1.79, 15.71, 33.23], [3.69, 13.74, 33.18], [3.69, 15.71, 31.92], [1.79, 13.7, 30.52], [1.79, 13.73, 28.04], [3.69, 15.72, 27.86]], "largest_force_eV_per_A": 0.079}, "notes_on_the_results": {"warnings": ["The comparison with measurements had no search of the whole zone, and took every spin–orbit shift from r²SCAN, so it doesn't test how the edges of Bi₂OS₂ are found here."]}, "run_times": ["structure search with the learned potential PET-MAD and D3 (208 atoms): 490 s on 16 vCPUs (AMD EPYC).", "r²SCAN+rVV10 potentials and edges of a bulk crystal in our DFT code, 2 runs (6 to 10 atoms): 5 to 11 s each on 16 vCPUs (AMD EPYC).", "HSE06 band edges of a bulk crystal in our DFT code, 2 runs (6 to 10 atoms): 9 s each on 16 vCPUs (AMD EPYC).", "r²SCAN+rVV10 relaxation of a slab in our DFT code, 3 runs (100 to 208 atoms): 81 to 1,684 s each on 16 vCPUs (AMD EPYC, Intel Xeon).", "r²SCAN+rVV10 single point of a slab in our DFT code (208 atoms): 226 s on 60 vCPUs (AMD EPYC).", "r²SCAN+rVV10 single point of a slab in our DFT code, 2 runs (100 to 108 atoms): 96 to 99 s each on 16 vCPUs (Intel Xeon).", "HSE06 band edges of YOF, at listed points and over the zone, in our DFT code (6 atoms): 13 s on 16 vCPUs (AMD EPYC).", "HSE06 band edges of Bi₂OS₂, at listed points and over the zone, in our DFT code (10 atoms): 23 s on 16 vCPUs (Intel Xeon).", "HSE06 band edges of Bi₂OS₂ over the zone, without and with spin–orbit coupling, each started from r²SCAN, in our DFT code (10 atoms): 63 s on 16 vCPUs (Intel Xeon)."]}